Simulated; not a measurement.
{"formula": "Hg2GePo4", "space_group": "I-4", "property": "orbital make-up of the electronic states", "method": {"name": "r²SCAN+rVV10, with Löwdin's projections of the states", "program": "our DFT code", "known_error": "In our tests on 61 crystals, our DFT code and VASP agreed within 0.05 eV on a centre and 1 point on a share nine times in ten, but another choice of orbitals often changes a share by 10 to 60% of itself, and typically moves a centre by 0.1 eV, or by 0.3 for an early metal's d and 0.7 for a metal's p."}, "notes": ["Our DFT code projects the states on free atoms' orbitals, made orthogonal by Löwdin's method, and our own script averages over energy, so counts and shares are approximate.", "A shell's centre is the mean energy of the middle 80% of its filled states, over all its element's atoms, and its marks are the means around their 10% and 90% points. Its count includes its share of the bonds, so a formally empty shell has one too.", "Energies are from the Fermi level, and states are counted down to −17 eV. A shell may have gaps between its marks, so its centre is a mean and needn't be a level. Weight in a distant band can pull a mark far out, and the centre too.", "Densities of states are of both spins, and are converged to about 5%, except beside narrow peaks and in dips. Those at the Fermi level are averaged over about 0.1 eV, so beside a steep edge they take in its tail.", "The rest of the states lies in shells that aren't named, such as most elements' outer s, or in no orbital, as between the atoms. Most metals' empty p shells aren't projected on, so their neighbours' counts and shares take in part of that weight.", "These states are calculated without spin–orbit coupling, which would split Hg 5d and Po 6p.", "The remaining notes are on the crystal's structure and ground state.", "Nearly all the compounds of Po from which the hull is built are copies of like elements' compounds, so a missing competing phase is likelier than usual."], "caution": "The crystal's structure or ground state is in some doubt; see the notes after the results.", "values": {"filled_shells": {"Hg 5d": {"electrons_per_atom": 10.0, "centre_eV": -7.13, "lower_mark_eV": -7.3, "upper_mark_eV": -6.8}, "Ge 4s": {"electrons_per_atom": 1.5, "centre_eV": -8.99, "lower_mark_eV": -13.8, "upper_mark_eV": -6.3}, "Ge 4p": {"electrons_per_atom": 2.5, "centre_eV": -4.06, "lower_mark_eV": -12.1, "upper_mark_eV": -1.7}, "Po 6p": {"electrons_per_atom": 4.4, "centre_eV": -2.55, "lower_mark_eV": -6.0, "upper_mark_eV": -0.7}}, "states_at_the_fermi_level_per_eV_per_atom": 0.007, "mean_states_per_eV_per_atom_in_ranges_from_the_fermi_level": {"−1.5 to 0 eV": 0.56, "−0.3 to 0 eV": 0.077, "0 to 0.3 eV": 0.004, "0 to 1.5 eV": 0.27}, "shares_at_the_fermi_level_percent": {"Po 6p": 90, "Hg 5d": 3, "Ge 4p": 2, "the rest": 5}, "states_at_the_fermi_level_per_eV_per_atom_of_its_element": {"Hg 5d": 0.001, "Ge 4s": 0.0, "Ge 4p": 0.001, "Po 6p": 0.012}}, "structure": {"cell": {"a": 6.307, "c": 12.375}, "sites": [["Hg", "2a", 0, 0, 0], ["Hg", "2c", 0, 0.5, 0.25], ["Ge", "2b", 0, 0, 0.5], ["Po", "8g", 0.1958, 0.2715, 0.6379]], "relaxed_in": "r²SCAN+rVV10", "starting_structure": "a guess, made by putting other elements into another crystal's structure, with its cell estimated from like compounds, by learned potentials and a fit to DFT's volumes"}, "ground_state": {"method": "r²SCAN+rVV10", "program": "our DFT code", "energy_above_hull_meV_per_atom": 25, "magnetic_order": "none"}, "notes_on_the_results": {"notes": ["Within 1.5 eV of the Fermi level the density of states, per eV and atom and averaged over about 0.1 eV, is highest (0.89) at −0.60 eV. It stays above half of that from −2.73 to −0.43 eV, which reaches beyond those 1.5 eV. Within 1.5 eV of the Fermi level it is lowest (0.003) at +0.10 eV.", "The remaining notes are on the crystal's structure and ground state.", "The ground state's bands, in r²SCAN+rVV10, touch or overlap only slightly, and that functional can close a real gap.", "Spin–orbit coupling takes the ground state's density of states at the Fermi level from 0.01 to 0.07 per eV per atom."]}, "run_times": {"this_property": ["Our DFT code, r²SCAN+rVV10 single point with density of states (7 atoms, 7×7×7 k-mesh, 12×12×12 k-mesh for the density of states): 92 s on 16 vCPUs (Intel Xeon)."]}}